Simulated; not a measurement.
{"formula": "MnSbO2At", "space_group": "P2_1/m", "property": "altermagnetism and spin splitting", "method": {"name": "r²SCAN+rVV10", "program": "dft", "known_error": "Its classing of a given order agreed with a second analysis for all 137 antiferromagnets in our tests, so it is as sure as the calculated order and structure."}, "notes": ["These values belong to the calculated collinear order, which may well not be the real one, and another order would have others.", "In the calculated order, spins are opposed in half of the Mn–Mn pairs at 3.05 Å and in all at 4.10 Å. The real crystal's pattern can be another.", "The values leave out spin–orbit coupling.", "The remaining notes are on the crystal's structure and ground state.", "Nearly all the compounds of At from which the hull is built are copies of like elements' compounds, so a missing competing phase is likelier than usual.", "Spin–orbit coupling, left out unless a result names it, is strong in At. In our r²SCAN tests it raised four astatides' formation energies by 0.2 eV per At atom, lowered KAtF₄'s by as much, and narrowed the astatides' gaps by up to 0.9 eV.", "Without a U, the gap in r²SCAN+rVV10 of a compound with moments on an open d shell can be several times too narrow.", "With spin–orbit coupling a gap in r²SCAN+rVV10 is usually too narrow, so it needn't be nearer the real one than the gap without.", "r²SCAN+rVV10 can choose the wrong magnetic order, or give one to a crystal that really has none."], "caution": "The crystal's structure or ground state is in some doubt; see the notes after the results.", "values": {"is_altermagnet": false, "largest_spin_moment_within_a_sphere_μB": 4.04}, "structure": {"cell": {"a": 7.191, "b": 4.099, "c": 7.353, "beta": 92.3}, "sites": [["Mn", "2e", 0.132, 0.25, 0.0885], ["Sb", "2e", 0.6183, 0.25, 0.1595], ["O", "2e", 0.4021, 0.25, 0.9558], ["O", "2e", 0.8502, 0.25, 0.0096], ["At", "2e", 0.236, 0.25, 0.4513]], "relaxed_in": "r²SCAN+rVV10", "starting_structure": "a guess, made by putting other elements into another crystal's structure, with its cell estimated from like compounds, by learned potentials and a fit to DFT's volumes"}, "ground_state": {"method": "r²SCAN+rVV10", "program": "dft", "energy_above_hull_meV_per_atom": 97, "magnetic_order": "antiferromagnetic"}, "notes_on_the_results": {"notes": ["It isn't an altermagnet, since a translation takes one spin's atoms to the other's, which makes the two spins' bands the same at every k-point. None of the orders that were searched is one.", "The remaining notes are on the crystal's structure and ground state.", "In its magnetic order, a distortion strains the crystal by up to 0.4% and shifts atoms by up to 0.03 Å, which is averaged out in the structure that is given.", "The ground state's band edges weren't searched for again with spin–orbit coupling, so its gap with that may be too wide."]}}